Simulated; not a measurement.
{"capacitor": "A film of wurtzite Al₀.₆₇Sc₀.₃₃N (0001), 8 cation planes thick, at the polar bulk's lattice, between Pt(111) electrodes, polarised upwards, with one N vacancy in the layer of cation plane 6", "model": "It's a periodic stack at 0 K, which starts as one domain with abrupt, coherent interfaces, though the search may move their outermost anions. One slab of the electrode joins the film's top to the next image's bottom, which shorts the capacitor. The cell's area is 55.3 Å², each plane has 6 of the film's cations, and the electrodes are strained onto it. The alloy is one ordered arrangement, with the same composition in every layer, and its rarer cations in zigzag chains of neighbours across the film, so its gap can differ from a random alloy's. Unless a change is named, the film starts stoichiometric, in whole bilayers. Polarisation is counted from the flat, layered form's, so it points to the metal-polar face.", "method": "Plane-wave PAW DFT in VASP 6.6.1 at 520 eV, with 3 irreducible k-points, Gaussian smearing of 0.15 eV and no spin. For each face the learned potential PET-MAD proposed structures, from a basin-hopping search of the registry and the outermost atoms' places, at one orientation of the electrode. Where it found several low ones, they were ranked by three DFT steps each, in a film of 6 cation planes whose middle was held as in the bulk. The whole stack's atoms and its third cell vector were then relaxed in r²SCAN+rVV10, with PET-MAD proposing the steps. Every other method is a single point on that structure. In that relaxed stack PET-MAD tried 6 anions to take. After three DFT steps its best starts had 0.00 eV and 0.00 eV (from the unrelaxed site) over the one that was relaxed in r²SCAN+rVV10, as a neutral cell. The defect repeats every 55 Å² (1.8×10¹⁴ cm⁻²), with its nearest image 5.6 Å away. A defect can trade electrons with the electrodes, and a charged one is then a sheet of charge, which can cost more than a dilute one would. The N goes to N₂ at 0 K, with no zero-point energy or correction of the molecule's binding. Where atoms took each other's sites, the defect is given where it ended. The emptied site is carried with the cation planes beside it. The bands' shifts are those of the electrostatic potential at the cations. A barrier is the distance from the Fermi level to the film's band edge, extrapolated to its outermost cations along the straight line of the electrostatic potential at its middle's atoms, whose slope is the field. In a polar (001) fluorite that line is fitted with a tail from each face, which falls to 31% a plane, so its field is the one that the middle would have without the faces' distortions. r²SCAN+rVV10's edges are those of a crystal that repeats the film's middle, on a Γ-centred mesh and without spin–orbit coupling. A layer's offset is null where it lacks a fifth or more of the bulk's anions.", "known_errors": "These energies have no measured values to be checked against. Faces of nearly the same energy can have very different barriers, and the search can miss a lower one. Between HfO₂, Hf₀.₅Zr₀.₅O₂ and ZrO₂ on one electrode, beyond the usual shift between those films, 30% of the barriers differed by over 0.25 eV (14% of their mean), and the worst by 2.5 eV, which can reverse the change on switching. So such a difference may come from the face that was found, and not from the film or electrode.", "numerical_checks": "The relaxation took 4 DFT points, and left a largest force of 0.025 eV/Å. A single point with spin ended with moments of up to 0.17 µB, on Pt, and an energy 0.015 eV a cell lower.", "the_film's_bulk": {"lattice": "stress-free", "atoms_in_its_cell": 12, "that_cell's_r²SCAN+rVV10_edges_A": [5.636, 5.657, 4.96], "angles_deg": [90.0, 90.0, 119.9], "gaps_eV": {"r²SCAN+rVV10": 3.28, "PBEsol": 2.8, "LDA": 2.75, "RPBE": 2.94, "TASK": 3.93, "HSE06": 4.2}, "the_polar_phase's_r²SCAN+rVV10_polarisation_across_the_film_uC_per_cm2": 106.3, "its_PBEsol_optical_permittivity": 5.7}, "the_electrodes": {"crystal": "fcc Pt", "face": "Pt(111)", "r²SCAN+rVV10_bulk_a_b_c_A": [3.935, 3.935, 3.935], "principal_strains_to_fit_the_film_percent": [1.8, 1.3], "atomic_planes": 5, "atoms_in_its_first_plane": {"Pt": 8}}, "energy_to_make_it_eV": {"r²SCAN+rVV10": 3.97, "PBEsol": 3.55, "LDA": 3.98, "RPBE": 3.01, "the_methods_agree_in_sign": "yes", "PBEsol_on_a_finer_k-mesh": 3.56, "r²SCAN+rVV10_with_spin": 3.97}, "without_the_defect": {"outcome": "It stays polar, with 102% of the bulk's polarisation across its middle.", "r²SCAN+rVV10_barriers_at_the_bottom_and_top_eV": {"for_electrons": [1.89, 2.22], "for_holes": [1.45, 1.12]}, "r²SCAN+rVV10_upward_field_MV_per_cm": 1.9}, "r²SCAN+rVV10_surroundings": {"the_emptied_site": {"height_above_the_bottom_cation_plane_A": 12.06, "its_nearest_atoms_before_A": "Al 1.91; Al 1.91; Sc 2.12; Sc 2.17; Sc 2.80", "and_after_A": "Al 1.94; Al 1.94; Sc 2.10; Sc 2.44; Sc 2.90"}, "electrons_that_the_electrode's_own_atoms_gain_at_the_bottom_and_top_by_Bader": [0.11, 0.27], "cation_planes_from_the_bottom": {"height_A": [0.0, 2.49, 4.97, 7.44, 9.89, 12.44, 14.95, 17.52], "cations'_offset_above_their_layer's_anions_A": [0.41, 0.47, 0.47, 0.47, 0.46, 0.53, 0.58, 0.63], "that_offset_in_the_bulk_A": [0.5, 0.5, 0.5, 0.5, 0.5, 0.5, 0.5, 0.5], "states_at_the_Fermi_level_per_eV_and_cation": [0.02, 0.003, 0.00035, 0.0001, 0.00036, 0.00088, 0.0077, 0.018], "cations'_mean_Bader_charge_e": [2.23, 2.23, 2.23, 2.23, 2.22, 1.99, 2.22, 2.18], "that_offset_without_the_defect_A": [0.44, 0.52, 0.52, 0.51, 0.51, 0.51, 0.51, 0.56], "the_defect's_shift_of_the_bands_against_the_Fermi_level_eV": [-0.14, -0.28, -0.47, -0.63, -0.71, -0.9, -0.46, -0.21]}}, "r²SCAN+rVV10_structure": {"formula": "Sc16N47Al32Pt40", "cell_A": [[5.636, 0.0, 0.0], [0.0, 9.81, 0.0], [1.773, -0.69, 31.502]], "only_these_atoms_are_printed": "those within 4.5 Å of the defect", "the_emptied_site_x_y_z_A": [5.57, 0.04, 12.06], "atoms_x_y_z_A": "N 4.68 1.84 9.35; N 4.68 8.05 9.35; N 2.10 0.04 9.55; Sc 0.01 0.04 9.62; Al 2.91 1.72 9.96; Al 2.91 8.17 9.96; Al 0.10 3.26 9.97; Al 0.10 6.63 9.97; N 2.99 1.80 11.84; N 2.99 8.09 11.84; N 0.18 3.12 11.85; N 0.18 6.77 11.85; Sc 2.02 0.04 12.34; Al 1.96 3.26 12.48; Al 1.96 6.63 12.48; Al 4.74 1.74 12.49; Al 4.74 8.15 12.49; N 1.88 6.73 14.34; N 1.89 3.16 14.35; N 4.70 1.80 14.35; N 4.70 8.09 14.35; N 2.10 0.04 14.42; Sc 0.04 0.04 14.95; Al 0.10 3.28 14.97; Al 2.90 1.70 14.97; Al 0.10 6.61 14.97; Al 2.90 8.19 14.97"}, "run_times": ["r²SCAN+rVV10 relaxation of the film's bulk crystal in VASP (12 atoms): 1,844 s on 32 vCPUs (AMD EPYC).", "r²SCAN+rVV10, PBEsol, LDA, RPBE, TASK band edges of the film's bulk crystal in VASP (12 atoms): 82 s on 32 vCPUs (Intel Xeon).", "HSE06 band edges of the film's bulk crystal in VASP (12 atoms): 927 s on 32 vCPUs (AMD EPYC).", "r²SCAN+rVV10 Berry phases and PBEsol optical permittivity of the film's bulk crystal in VASP (12 atoms): 672 s on 32 vCPUs (AMD EPYC).", "r²SCAN+rVV10 relaxation of an electrode's bulk crystal in VASP (4 atoms): 309 s on 16 vCPUs (AMD EPYC).", "r²SCAN+rVV10 relaxation and single points of a molecule in VASP (2 atoms): 178 s on 16 vCPUs (AMD EPYC).", "search for an interface's structure with the learned potential PET-MAD, 2 runs (88 atoms): 387 to 503 s each on 32 vCPUs (AMD EPYC, Intel Xeon).", "first relaxation of a capacitor with the learned potential PET-MAD, 7 runs (112 to 136 atoms): 14 to 24 s each on 8 vCPUs (AMD EPYC).", "r²SCAN+rVV10 relaxation of a capacitor in VASP, with steps from PET-MAD, 9 runs (112 to 136 atoms): 1,285 to 2,966 s each on 32 vCPUs (AMD EPYC, Intel Xeon).", "search for a defect's site with the learned potential PET-MAD (136 atoms): 63 s on 32 vCPUs (AMD EPYC).", "r²SCAN+rVV10 single point of a capacitor in VASP, with Bader charges by critic2, 2 runs (135 to 136 atoms): 858 to 1,056 s each on 32 vCPUs (AMD EPYC).", "PBEsol, LDA, RPBE single points of a capacitor in VASP, 2 runs (135 to 136 atoms): 848 to 996 s each on 32 vCPUs (AMD EPYC, Intel Xeon).", "PBEsol single point of a capacitor in VASP, 2 runs (135 to 136 atoms): 1,068 to 1,311 s each on 32 vCPUs (AMD EPYC).", "r²SCAN+rVV10 single point of a capacitor with spin in VASP, 2 runs (135 to 136 atoms): 2,481 to 4,445 s each on 32 vCPUs (Intel Xeon).", "TASK single point of a capacitor in VASP (136 atoms): 928 s on 32 vCPUs (Intel Xeon).", "r²SCAN+rVV10 band edges and Berry phase of a crystal that repeats the film's middle in VASP (12 atoms): 83 s on 32 vCPUs (AMD EPYC)."]}